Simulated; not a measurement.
{"formula": "Sr2Ir3O9", "space_group": "I23", "property": "band gap", "method": {"name": "HSE06, without phonons or spin–orbit coupling", "program": "dft", "known_error": "In our tests HSE06 and r²SCAN disagreed on which magnets are half-metals, as on Co₂MnSi and Co₂FeSi, and we have no test of one spin's gap against measurement."}, "notes": ["HSE06 exaggerates a metal's splitting of the spins, and can make a half-metal of one that really has no such gap, or no moments.", "The calculation keeps the crystal's symmetry, so it could miss a gap that needs orbitals or charges to order, or atoms to pair.", "Spin–orbit coupling, which is left out, can open a gap in a partly filled 4d or 5d shell.", "An atomic sphere holds only a third to three quarters of a 4d or 5d ion's spin.", "The remaining notes are on the crystal's structure and ground state.", "Without a U, r²SCAN can turn an insulating oxide or halide with moments into a metal.", "r²SCAN can give a metal moments that are too large, or that the real one lacks, and can choose the wrong order."], "structure": {"cell": {"a": 9.167}, "sites": [["Sr", "8c", 0.1963, 0.1963, 0.1963], ["Ir", "12e", 0.3634, 0.5, 0], ["O", "12d", 0.3316, 0, 0], ["O", "24f", 0.0179, 0.3472, 0.7148]], "relaxed_in": "r²SCAN", "starting_structure": "a guess, made by putting other elements into another crystal's structure, and relaxing or resizing it with learned potentials"}, "values": {"band_gap_eV": 0.0, "gap_of_one_spin_eV": 1.65, "sizes_of_the_largest_moments_within_atomic_spheres_μB": {"Ir": 0.31}}, "ground_state": {"method": "r²SCAN", "program": "dft", "energy_above_hull_meV_per_atom": 12, "band_gap_eV": 0.0, "band_gap_with_spin_orbit_eV": 0.0, "magnetic_order": "ferromagnetic"}, "notes_on_the_results": {"notes": ["It is a half-metal in HSE06: the majority spin has a gap of 1.65 eV, with the Fermi level about 0.9 eV above the gap's lower edge.", "In r²SCAN it is a half-metal too.", "The remaining notes are on the crystal's structure and ground state.", "Spin–orbit coupling takes the ground state's density of states at the Fermi level from 0.13 to 0.41 per eV per atom.", "Spin–orbit coupling takes the ground state's largest spin moment from 0.29 to 0.16 μB."]}, "run_times": {"this_property": ["HSE06 single point with band energies, 2 runs (28 atoms, 4×4×4 k-mesh, bands at 1 k-point, spin-polarised): 2.3 to 5.1 min each on 32 vCPUs (AMD EPYC).", "PBEsol+U single point, 4 runs (28 atoms, 2×2×2 k-mesh, spin-polarised): 13 to 15 s each on 4 vCPUs (AMD EPYC), summing to 55 s.", "PBEsol+U search for the lowest filling of the orbitals (28 atoms, 2×2×2 k-mesh, spin-polarised, light settings): 19 s on 4 vCPUs (AMD EPYC).", "Together these used 4.0 vCPU-hours."]}}